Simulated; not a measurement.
{"material": "Fd-3m Si(111) on I4₁/a NbO₂(101)", "family": "junctions of semiconductors and insulators", "design": {"substrate": "NbO2", "film": "Si", "fit": 1}, "method": "One abrupt interface between two stoichiometric slabs in vacuum, at 0 K, with the film strained to the substrate. Indices are on the axes of each space group's standard setting. Each crystal was relaxed beforehand in r²SCAN+rVV10 in VASP. The learned potential PET-MAD ranked its faces and endings, and with D3 chose the arrangement, and but for magnetic metals and some other magnets set the film's thinning and inner displacements and each slab's far face, which DFT holds as they are. r²SCAN+rVV10 in our DFT code (PAW, 480 eV, dipole correction) relaxed up to 6 Å on each side of the interface, and the same atoms of each slab alone, for up to three pairs of endings. The values are those of the pair with the highest work of separation less the cost of its two cuts, which is the potential's less what the bare slabs gain in DFT. A bare slab of diamond, Si, Ge or SiC is then run again, as a single point, from parallel and opposed spins on its atoms that lack a fourth neighbour. If that lowers it by over 0.02 J/m², the joined cell is run from the same start. Where the other side then takes up moments, its bare slab is run from those. A cell that spin lowers by over 0.005 J/m², and leaves with a force of over 0.3 eV/Å, is relaxed again with it, and each cell's lowest state counts. That is done for the first pair of endings, and for any other that trails it by less than the first's bare slabs gain plus 0.15 J/m², and their ranking then counts each joined cell's gain too. Band edges are those of the unstrained bulk crystals in HSE06, plus any spin–orbit shift, lined up by the atoms' potentials in each slab's middle, and followed to the interface along any field there. The spin–orbit shifts of NbO₂ are from r²SCAN in VASP.", "check_against_measurements": {"summary": "The valence offsets were compared with published measurements on 103 pairs, whatever face was measured, and the conduction offsets on 40, many of them derived from measured gaps. They were 0.91 and 0.93 eV off (root mean square). Half of the valence offsets were within 0.38 eV, but 19 missed by over 1 eV, and the worst by 3.9 eV. Sorted afterwards, those with a face that is said to be made neutral by a partly filled plane, or with a warning of a field, did no better than predicting no change, and those with a gap of over 6 eV were about 1.2 eV off. The work and the dipole are unchecked. About a fifth of the library was added after this comparison: most of its magnets, ordered alloys and semimetals, every crystal of over 24 atoms, and those with Pr, Nd or a noble gas.", "properties": {"valence offset": {"bar": "missed, with a mean error in a change of 0.92 eV, against a bar of 0.35 and 1.76 for predicting no change", "least_change_taken_as_resolved": "0.95 eV"}, "conduction offset": {"bar": "missed, with a mean error in a change of 0.70 eV, against a bar of 0.35 and 1.42 for predicting no change", "least_change_taken_as_resolved": "0.95 eV"}}}, "known_limit": "Our DFT code often warns that a k-mesh, which is shifted off Γ, lacks the crystal's symmetry. For 107 bulk crystals with that warning, the HSE06 gaps were within 0.1 eV of VASP's. Its effect on the slabs is untested.", "warnings": ["Only those faces of NbO₂ that have small cells were tried, so it may have one of lower energy.", "Nothing tests how far the two crystals would react in time, or whether this interface could be grown. Other faces, endings or oxygen contents can give very different values."], "caution": "Some of these results are doubtful; see the notes after them.", "substrate": {"formula": "NbO2", "space_group": "I4_1/a", "lattice_lengths_A": [13.685, 13.685, 5.986], "face": "(101)", "cells_in_the_ending": 1, "outer_planes_before_relaxing": "O₂, Nb₂O₄ at 0.8 Å, Nb₂ at 1.0 Å, O₄ at 1.5 Å (the cut goes through a plane of O₃, and leaves it partly filled, with O₂)", "on_the_relaxed_bare_face": "each element's outermost atom lies at a depth of 0.0 Å for O and 1.0 Å for Nb", "hse06_gap_eV": 1.51, "r2scan_rvv10_gap_without_spin_orbit_coupling_eV": 0.72, "spin_orbit_coupling_included": true, "bare_ionisation_energy_eV": 4.66, "bare_electron_affinity_eV": 3.15}, "film": {"formula": "Si", "space_group": "Fd-3m", "lattice_lengths_A": [5.431, 5.431, 5.431], "face": "(111)", "cells_in_the_ending": 1, "outer_planes_before_relaxing": "Si, Si at 0.8 Å", "note": "The lattice lengths are the unstrained crystal's, and the bare levels the strained film's.", "hse06_gap_eV": 1.12, "r2scan_rvv10_gap_without_spin_orbit_coupling_eV": 0.72, "spin_orbit_coupling_included": false, "bare_ionisation_energy_eV": 5.15, "bare_electron_affinity_eV": 4.04}, "fit": "8 cells of Si(111) on 1 of NbO₂(101), with [2-31] along [1-1-1], in 102.2 Å² and 376 atoms; the film is strained by +2.9% and −2.8% in the plane and +0.0% along its normal", "values": {"valence_offset_eV": 0.57, "conduction_offset_eV": 0.17, "work_of_separation_J_per_m2": 1.92, "shortest_distance_across_A": 1.7, "interface_dipole_eV": 1.04, "alignment": "staggered (type II), with the lower conduction edge in NbO₂ and the higher valence edge in Si"}, "standard_errors": {}, "definitions": {"valence_offset_eV": "The film's valence edge less the substrate's.", "conduction_offset_eV": "The film's conduction edge less the substrate's.", "work_of_separation_J_per_m2": "The energy to part the interface into two relaxed slabs, with the film still strained.", "shortest_distance_across_A": "The shortest distance between an atom of the substrate and one of the film.", "interface_dipole_eV": "How far joining raises the film's levels against the substrate's, from where a common vacuum level puts them."}, "search": ["the learned potential PET-MAD, with D3's dispersion, relaxed 32 placings, and has a work of separation of 1.88 J/m² for this one", "NbO₂ ends, before relaxing and in one cell of its face, in O₂, Nb₂O₄ at 0.8 Å, Nb₂ at 1.0 Å, O₄ at 1.5 Å (the cut goes through a plane of O₃, and leaves it partly filled, with O₂)", "Si ends, before relaxing and in one cell of its face, in Si, Si at 0.8 Å", "the far face of Si, away from the interface, is capped with hydrogen, which the count of atoms includes"], "other_endings": [], "bonding": "shortest distance across 1.70 Å (Si–O, the film's atom first); contacts within 1.17 times their covalent radii and 0.7 Å of both atoms' shortest: Si–O 3.9 per nm² at 1.70–1.71 Å, Si–Nb 7.8 per nm² at 2.82–2.95 Å", "structure": {"cell_A": [[10.129, 0.0, 0.0], [0.884, 10.091, 0.0], [0.0, 0.0, 67.2]], "symbols": "O O Nb O O O O Nb Nb Nb O O O O Nb O O O O Nb Nb Nb O O O O Nb Nb Nb O O O O Nb O O O O Nb Nb Nb O O O O Nb O O O O Nb O O O O Nb Nb Nb O O O O Nb O O O O Nb Nb Nb O O O O Nb Nb Nb O O O O Nb O O O O Nb Nb Nb O O O O Nb O O O O Nb O O O O Nb Nb Nb O O O O Nb O O O O Nb Nb Nb O O O O Nb Nb Nb O O O O Nb O O O O Nb Nb Nb O O O O Nb O O O O Nb O O O O Nb Nb Nb O O O O Nb O O O O Nb Nb Nb O O O O Nb Nb Nb O O O O Nb O O O O Nb Nb Nb O O O O Nb O O O O Nb O O O O Nb Nb Nb O O O O Nb O O O O Nb Nb Nb O O O O Nb Nb Nb O O O O Nb O O O O Nb Nb Nb O O O O Nb O O Si Si Si Si Si Si Si Si Si Si Si Si Si Si Si Si H Si Si Si Si Si Si Si Si Si Si Si Si Si Si Si Si H Si Si Si Si Si Si Si Si Si Si Si Si Si Si Si Si H Si Si Si Si Si Si Si Si Si Si Si Si Si Si Si Si H Si Si Si Si Si Si Si Si Si Si Si Si Si Si Si Si H Si Si Si Si Si Si Si Si Si Si Si Si Si Si Si Si H Si Si Si Si Si Si Si Si Si Si Si Si Si Si Si Si H Si Si Si Si Si Si Si Si Si Si Si Si Si Si Si Si H", "substrate_atoms": 240, "positions_from_the_learned_potential_A": [[6.45, 8.14, 7.09], [0.94, 3.19, 7.1], [2.05, 4.2, 8.18], [6.2, 5.37, 7.8], [8.22, 3.2, 7.8], [0.71, 0.34, 7.79], [3.57, 8.2, 7.79], [7.59, 9.23, 8.07], [9.63, 1.87, 8.04], [5.02, 6.9, 8.05], [0.81, 7.72, 8.6], [5.43, 2.7, 8.59], [8.15, 0.49, 8.27], [3.5, 5.51, 8.33], [6.8, 3.91, 8.87], [8.26, 7.81, 9.18], [5.3, 0.01, 9.02], [2.73, 2.77, 9.22], [0.69, 5.03, 9.21], [2.17, 8.96, 8.84], [4.08, 1.42, 9.51], [9.59, 6.47, 9.57], [10.16, 2.32, 9.87], [5.5, 7.43, 9.88], [2.61, 0.04, 9.97], [8.08, 5.12, 10.01], [8.61, 1.06, 10.39], [4.17, 5.98, 10.42], [6.91, 8.74, 10.56], [7.34, 2.48, 10.54], [5.44, 4.58, 10.56], [2.69, 7.57, 10.59], [0.85, 9.59, 10.59], [1.38, 3.6, 10.77], [4.71, 1.99, 11.25], [10.17, 7.03, 11.36], [2.69, 4.85, 11.43], [8.25, 9.83, 11.46], [3.31, 0.56, 11.82], [8.63, 5.79, 11.86], [1.5, 8.33, 11.88], [5.5, 9.2, 12.0], [7.3, 7.23, 11.94], [9.99, 4.25, 12.02], [1.92, 2.04, 12.02], [6.03, 3.2, 12.18], [4.57, 6.53, 12.42], [9.2, 1.44, 12.42], [7.37, 4.43, 12.79], [2.74, 9.46, 12.81], [0.4, 2.7, 13.14], [4.51, 3.9, 13.28], [6.58, 1.63, 13.3], [10.12, 8.79, 13.33], [1.84, 6.77, 13.33], [5.82, 7.66, 13.42], [7.89, 0.07, 13.48], [3.07, 5.31, 13.51], [9.22, 6.12, 13.89], [3.71, 1.07, 13.9], [7.26, 8.97, 14.05], [1.72, 3.9, 14.14], [5.05, 2.31, 14.5], [6.58, 6.26, 14.65], [4.5, 8.53, 14.67], [0.94, 1.35, 14.7], [9.22, 3.36, 14.71], [10.45, 7.25, 14.82], [3.07, 9.98, 14.86], [7.87, 4.72, 14.88], [8.46, 0.78, 15.27], [3.8, 5.79, 15.39], [1.75, 8.57, 15.41], [6.33, 3.49, 15.53], [7.8, 9.65, 15.92], [2.47, 4.38, 15.94], [5.23, 7.11, 15.97], [5.57, 0.91, 16.09], [3.72, 2.92, 16.1], [1.04, 5.83, 16.13], [9.09, 8.1, 16.15], [9.74, 1.97, 16.3], [2.94, 0.38, 16.65], [8.42, 5.39, 16.75], [0.96, 3.2, 16.9], [6.46, 8.24, 16.91], [2.47, 9.05, 17.29], [6.9, 4.21, 17.32], [9.86, 6.7, 17.37], [3.71, 7.59, 17.46], [5.56, 5.58, 17.47], [8.21, 2.65, 17.5], [0.15, 0.37, 17.51], [4.26, 1.57, 17.66], [2.8, 4.9, 17.98], [8.3, 9.93, 18.01], [5.61, 2.81, 18.27], [0.97, 7.84, 18.3], [8.76, 1.08, 18.63], [2.74, 2.28, 18.77], [4.81, 0.01, 18.78], [8.35, 7.17, 18.81], [10.2, 5.15, 18.82], [4.05, 6.04, 18.91], [7.0, 8.54, 18.97], [1.3, 3.69, 18.99], [7.45, 4.5, 19.37], [2.82, 9.54, 19.39], [5.49, 7.35, 19.54], [10.08, 2.28, 19.63], [3.28, 0.68, 19.98], [4.82, 4.64, 20.14], [2.74, 6.91, 20.15], [10.19, 9.82, 20.19], [7.45, 1.74, 20.19], [8.68, 5.63, 20.31], [1.31, 8.36, 20.34], [6.11, 3.1, 20.36], [7.58, 9.25, 20.76], [2.03, 4.17, 20.88], [10.11, 6.95, 20.89], [4.56, 1.87, 21.01], [6.03, 8.03, 21.4], [0.7, 2.76, 21.43], [3.46, 5.49, 21.46], [4.69, 9.38, 21.58], [1.95, 1.3, 21.58], [9.4, 4.21, 21.62], [7.32, 6.48, 21.63], [7.97, 0.35, 21.79], [2.06, 8.85, 22.14], [6.65, 3.77, 22.23], [9.32, 1.58, 22.38], [4.69, 6.62, 22.39], [0.7, 7.43, 22.78], [5.13, 2.59, 22.8], [8.09, 5.08, 22.86], [1.94, 5.97, 22.95], [3.79, 3.95, 22.96], [6.44, 1.03, 22.99], [9.4, 8.84, 23.0], [3.37, 10.04, 23.14], [1.04, 3.28, 23.47], [6.53, 8.31, 23.5], [3.84, 1.19, 23.75], [9.34, 6.22, 23.78], [7.88, 9.55, 24.11], [0.97, 0.66, 24.25], [3.93, 8.48, 24.26], [6.58, 5.55, 24.29], [8.43, 3.53, 24.3], [2.28, 4.42, 24.39], [5.24, 6.92, 24.45], [9.67, 2.07, 24.47], [5.68, 2.88, 24.86], [1.05, 7.92, 24.87], [3.72, 5.73, 25.02], [8.31, 0.66, 25.11], [2.4, 9.15, 25.47], [3.05, 3.02, 25.62], [0.97, 5.29, 25.64], [8.42, 8.2, 25.67], [5.69, 0.12, 25.68], [6.91, 4.01, 25.79], [9.67, 6.74, 25.83], [4.34, 1.48, 25.85], [5.81, 7.63, 26.24], [0.26, 2.55, 26.36], [8.34, 5.33, 26.38], [2.79, 0.25, 26.5], [4.26, 6.41, 26.89], [9.07, 1.14, 26.91], [1.69, 3.87, 26.94], [2.92, 7.76, 27.06], [1.07, 9.77, 27.06], [7.64, 2.59, 27.1], [5.56, 4.86, 27.12], [7.09, 8.82, 27.27], [10.42, 7.23, 27.62], [4.88, 2.15, 27.72], [8.43, 10.05, 27.86], [2.92, 5.0, 27.88], [9.07, 5.81, 28.26], [3.37, 0.96, 28.29], [6.32, 3.46, 28.34], [10.3, 4.35, 28.43], [2.02, 2.33, 28.44], [5.56, 9.5, 28.47], [7.63, 7.22, 28.48], [1.61, 8.42, 28.62], [9.37, 1.65, 28.93], [4.75, 6.66, 28.95], [2.98, 9.65, 29.18], [7.58, 4.61, 29.26], [6.07, 7.89, 29.56], [10.23, 9.14, 29.77], [2.19, 6.87, 29.75], [4.83, 3.91, 29.84], [6.69, 1.95, 29.8], [0.48, 2.76, 29.86], [3.47, 5.28, 29.94], [7.88, 0.46, 29.98], [3.96, 1.26, 30.36], [9.44, 6.34, 30.35], [1.92, 4.09, 30.49], [7.43, 9.11, 30.57], [0.67, 7.57, 30.98], [1.21, 1.31, 31.0], [9.34, 3.64, 31.15], [6.57, 6.52, 31.06], [4.8, 8.51, 31.15], [5.24, 2.38, 31.35], [7.95, 5.13, 31.28], [3.48, 9.95, 31.24], [4.02, 5.94, 31.79], [8.63, 0.92, 31.83], [6.61, 3.75, 31.99], [1.97, 8.74, 32.01], [2.4, 4.76, 32.29], [8.07, 9.62, 32.34], [10.09, 2.2, 32.47], [1.13, 6.14, 32.63], [9.54, 8.3, 32.56], [5.88, 0.92, 32.8], [3.91, 3.37, 32.56], [5.43, 7.11, 32.72], [8.6, 5.92, 32.96], [3.14, 0.75, 32.89], [6.78, 8.29, 33.08], [1.31, 3.3, 33.08], [7.49, 4.31, 33.76], [2.79, 9.37, 33.72], [4.4, 1.95, 33.84], [8.76, 3.01, 33.78], [0.49, 0.8, 34.15], [4.08, 7.98, 33.75], [5.93, 5.86, 34.25], [9.83, 6.95, 34.08], [1.48, 7.88, 34.54], [6.12, 2.88, 34.54], [10.49, 9.28, 58.62], [9.91, 7.15, 57.87], [9.9, 7.15, 55.52], [8.38, 8.8, 54.74], [8.39, 8.79, 52.39], [10.56, 9.19, 51.61], [10.54, 9.21, 49.25], [9.95, 7.08, 48.47], [9.93, 7.11, 46.12], [8.41, 8.77, 45.33], [8.39, 8.79, 42.98], [10.56, 9.19, 42.2], [10.56, 9.21, 39.84], [9.97, 7.05, 39.21], [9.94, 7.07, 36.9], [8.5, 8.63, 35.75], [10.49, 9.29, 60.11], [5.92, 0.45, 58.62], [6.22, 8.41, 57.87], [6.21, 8.41, 55.52], [4.7, 10.06, 54.74], [4.7, 10.05, 52.39], [5.99, 0.36, 51.61], [5.96, 0.38, 49.25], [6.26, 8.35, 48.47], [6.24, 8.37, 46.12], [4.72, 10.03, 45.33], [4.7, 10.05, 42.98], [5.99, 0.36, 42.2], [6.02, 0.33, 39.84], [6.3, 8.32, 38.99], [6.33, 8.33, 36.6], [4.86, 10.07, 35.88], [5.92, 0.46, 60.11], [1.3, 5.49, 58.62], [0.72, 3.36, 57.87], [0.71, 3.36, 55.52], [9.32, 5.02, 54.74], [9.32, 5.01, 52.39], [1.36, 5.4, 51.61], [1.34, 5.43, 49.25], [0.76, 3.3, 48.47], [0.74, 3.32, 46.12], [9.34, 4.98, 45.33], [9.32, 5.01, 42.98], [1.36, 5.4, 42.2], [1.39, 5.37, 39.84], [0.79, 3.26, 38.98], [0.87, 3.25, 36.58], [9.51, 4.98, 35.9], [1.29, 5.5, 60.11], [7.74, 6.75, 58.62], [7.16, 4.62, 57.87], [7.15, 4.63, 55.52], [5.63, 6.28, 54.74], [5.64, 6.27, 52.39], [7.8, 6.66, 51.61], [7.78, 6.69, 49.25], [7.2, 4.56, 48.47], [7.18, 4.59, 46.12], [5.66, 6.24, 45.33], [5.64, 6.27, 42.98], [7.8, 6.66, 42.2], [7.78, 6.68, 39.87], [7.26, 4.53, 39.14], [7.35, 4.59, 36.81], [5.75, 6.15, 35.93], [7.73, 6.76, 60.11], [4.05, 8.02, 58.62], [3.47, 5.89, 57.87], [3.46, 5.89, 55.52], [1.94, 7.54, 54.74], [1.95, 7.53, 52.39], [4.12, 7.93, 51.61], [4.09, 7.95, 49.25], [3.51, 5.82, 48.47], [3.49, 5.85, 46.12], [1.97, 7.51, 45.33], [1.95, 7.53, 42.98], [4.12, 7.93, 42.2], [4.14, 7.91, 39.83], [3.54, 5.79, 38.99], [3.53, 5.73, 36.6], [1.97, 7.52, 36.13], [4.05, 8.03, 60.11], [8.67, 2.97, 58.62], [8.09, 0.84, 57.87], [8.08, 0.84, 55.52], [6.57, 2.5, 54.74], [6.57, 2.48, 52.39], [8.74, 2.88, 51.61], [8.72, 2.9, 49.25], [8.13, 0.78, 48.47], [8.11, 0.8, 46.12], [6.59, 2.46, 45.33], [6.57, 2.48, 42.98], [8.74, 2.88, 42.2], [8.77, 2.85, 39.83], [8.17, 0.75, 38.96], [8.17, 0.71, 36.55], [6.56, 2.48, 36.13], [8.67, 2.98, 60.11], [4.98, 4.23, 58.62], [4.4, 2.1, 57.87], [4.39, 2.1, 55.52], [2.88, 3.76, 54.74], [2.88, 3.74, 52.39], [5.05, 4.14, 51.61], [5.03, 4.16, 49.25], [4.44, 2.04, 48.47], [4.42, 2.06, 46.12], [2.9, 3.72, 45.33], [2.88, 3.74, 42.98], [5.05, 4.14, 42.2], [5.06, 4.16, 39.85], [4.48, 2.0, 39.23], [4.42, 2.03, 36.94], [3.05, 3.57, 35.76], [4.98, 4.24, 60.11], [2.23, 1.71, 58.62], [2.53, 9.67, 57.87], [2.53, 9.67, 55.52], [0.12, 1.23, 54.74], [0.13, 1.22, 52.39], [2.3, 1.62, 51.61], [2.28, 1.64, 49.25], [2.58, 9.61, 48.47], [2.55, 9.63, 46.12], [0.15, 1.2, 45.33], [0.13, 1.22, 42.98], [2.3, 1.62, 42.2], [2.28, 1.63, 39.87], [2.63, 9.59, 39.12], [2.7, 9.66, 36.79], [0.25, 1.11, 35.81], [2.23, 1.72, 60.11]], "relaxed_positions_A": [[6.45, 8.14, 7.09], [0.94, 3.19, 7.1], [2.05, 4.2, 8.18], [6.2, 5.37, 7.8], [8.22, 3.2, 7.8], [0.71, 0.34, 7.79], [3.57, 8.2, 7.79], [7.59, 9.23, 8.07], [9.63, 1.87, 8.04], [5.02, 6.9, 8.05], [0.81, 7.72, 8.6], [5.43, 2.7, 8.59], [8.15, 0.49, 8.27], [3.5, 5.51, 8.33], [6.8, 3.91, 8.87], [8.26, 7.81, 9.18], [5.3, 0.01, 9.02], [2.73, 2.77, 9.22], [0.69, 5.03, 9.21], [2.17, 8.96, 8.84], [4.08, 1.42, 9.51], [9.59, 6.47, 9.57], [10.16, 2.32, 9.87], [5.5, 7.43, 9.88], [2.61, 0.04, 9.97], [8.08, 5.12, 10.01], [8.61, 1.06, 10.39], [4.17, 5.98, 10.42], [6.91, 8.74, 10.56], [7.34, 2.48, 10.54], [5.44, 4.58, 10.56], [2.69, 7.57, 10.59], [0.85, 9.59, 10.59], [1.38, 3.6, 10.77], [4.71, 1.99, 11.25], [10.17, 7.03, 11.36], [2.69, 4.85, 11.43], [8.25, 9.83, 11.46], [3.31, 0.56, 11.82], [8.63, 5.79, 11.86], [1.5, 8.33, 11.88], [5.5, 9.2, 12.0], [7.3, 7.23, 11.94], [9.99, 4.25, 12.02], [1.92, 2.04, 12.02], [6.03, 3.2, 12.18], [4.57, 6.53, 12.42], [9.2, 1.44, 12.42], [7.37, 4.43, 12.79], [2.74, 9.46, 12.81], [0.4, 2.7, 13.14], [4.51, 3.9, 13.28], [6.58, 1.63, 13.3], [10.12, 8.79, 13.33], [1.84, 6.77, 13.33], [5.82, 7.66, 13.42], [7.89, 0.07, 13.48], [3.07, 5.31, 13.51], [9.22, 6.12, 13.89], [3.71, 1.07, 13.9], [7.26, 8.97, 14.05], [1.72, 3.9, 14.14], [5.05, 2.31, 14.5], [6.58, 6.26, 14.65], [4.5, 8.53, 14.67], [0.94, 1.35, 14.7], [9.22, 3.36, 14.71], [10.45, 7.25, 14.82], [3.07, 9.98, 14.86], [7.87, 4.72, 14.88], [8.46, 0.78, 15.27], [3.8, 5.79, 15.39], [1.75, 8.57, 15.41], [6.33, 3.49, 15.53], [7.8, 9.65, 15.92], [2.47, 4.38, 15.94], [5.23, 7.11, 15.97], [5.57, 0.91, 16.09], [3.72, 2.92, 16.1], [1.04, 5.83, 16.13], [9.09, 8.1, 16.15], [9.74, 1.97, 16.3], [2.94, 0.38, 16.65], [8.42, 5.39, 16.75], [0.96, 3.2, 16.9], [6.46, 8.24, 16.91], [2.47, 9.05, 17.29], [6.9, 4.21, 17.32], [9.86, 6.7, 17.37], [3.71, 7.59, 17.46], [5.56, 5.58, 17.47], [8.21, 2.65, 17.5], [0.15, 0.37, 17.51], [4.26, 1.57, 17.66], [2.8, 4.9, 17.98], [8.3, 9.93, 18.01], [5.61, 2.81, 18.27], [0.97, 7.84, 18.3], [8.76, 1.08, 18.63], [2.74, 2.28, 18.77], [4.81, 0.01, 18.78], [8.35, 7.17, 18.81], [10.2, 5.15, 18.82], [4.05, 6.04, 18.91], [7.0, 8.54, 18.97], [1.3, 3.69, 18.99], [7.45, 4.5, 19.37], [2.82, 9.54, 19.39], [5.49, 7.35, 19.54], [10.08, 2.28, 19.63], [3.28, 0.68, 19.98], [4.82, 4.64, 20.14], [2.74, 6.91, 20.15], [10.19, 9.82, 20.19], [7.45, 1.74, 20.19], [8.68, 5.63, 20.31], [1.31, 8.36, 20.34], [6.11, 3.1, 20.36], [7.58, 9.25, 20.76], [2.03, 4.17, 20.88], [10.11, 6.95, 20.89], [4.56, 1.87, 21.01], [6.03, 8.03, 21.4], [0.7, 2.76, 21.43], [3.46, 5.49, 21.46], [4.69, 9.38, 21.58], [1.95, 1.3, 21.58], [9.4, 4.21, 21.62], [7.32, 6.48, 21.63], [7.97, 0.35, 21.79], [2.06, 8.85, 22.14], [6.65, 3.77, 22.23], [9.32, 1.58, 22.38], [4.69, 6.62, 22.39], [0.7, 7.43, 22.78], [5.13, 2.59, 22.8], [8.09, 5.08, 22.86], [1.94, 5.97, 22.95], [3.79, 3.95, 22.96], [6.44, 1.03, 22.99], [9.4, 8.84, 23.0], [3.37, 10.04, 23.14], [1.04, 3.28, 23.47], [6.53, 8.31, 23.5], [3.84, 1.19, 23.75], [9.34, 6.22, 23.78], [7.88, 9.55, 24.11], [0.97, 0.66, 24.25], [3.93, 8.48, 24.26], [6.58, 5.55, 24.29], [8.43, 3.53, 24.3], [2.28, 4.42, 24.39], [5.24, 6.92, 24.45], [9.67, 2.07, 24.47], [5.68, 2.88, 24.86], [1.05, 7.92, 24.87], [3.72, 5.73, 25.02], [8.31, 0.66, 25.11], [2.4, 9.15, 25.47], [3.05, 3.02, 25.62], [0.97, 5.29, 25.64], [8.42, 8.2, 25.67], [5.69, 0.12, 25.68], [6.91, 4.01, 25.79], [9.67, 6.74, 25.83], [4.34, 1.48, 25.85], [5.81, 7.63, 26.24], [0.26, 2.55, 26.36], [8.34, 5.33, 26.38], [2.79, 0.25, 26.5], [4.26, 6.41, 26.89], [9.07, 1.14, 26.91], [1.69, 3.87, 26.94], [2.92, 7.76, 27.06], [1.07, 9.77, 27.06], [7.64, 2.59, 27.1], [5.56, 4.86, 27.12], [7.09, 8.82, 27.27], [10.42, 7.23, 27.62], [4.88, 2.15, 27.72], [8.43, 10.05, 27.86], [2.92, 5.0, 27.88], [9.07, 5.81, 28.26], [3.37, 0.96, 28.29], [6.32, 3.46, 28.34], [10.3, 4.35, 28.43], [2.02, 2.33, 28.44], [5.56, 9.5, 28.47], [7.63, 7.22, 28.48], [1.61, 8.42, 28.62], [9.42, 1.64, 28.92], [4.73, 6.72, 28.94], [2.95, 9.66, 29.18], [7.6, 4.56, 29.26], [6.09, 7.93, 29.6], [10.33, 8.98, 29.81], [2.09, 6.95, 29.76], [4.83, 3.91, 29.85], [6.7, 1.9, 29.77], [0.5, 2.83, 29.85], [3.52, 5.31, 29.91], [7.94, 0.46, 29.94], [4.0, 1.32, 30.34], [9.52, 6.31, 30.33], [1.98, 4.13, 30.46], [7.52, 9.11, 30.53], [0.65, 7.42, 31.37], [1.19, 1.46, 30.97], [9.45, 3.53, 31.15], [6.6, 6.53, 31.0], [4.86, 8.59, 31.14], [5.31, 2.35, 31.38], [7.96, 5.12, 31.29], [3.49, 10.03, 31.27], [4.09, 5.96, 31.74], [8.76, 0.89, 31.73], [6.67, 3.65, 31.87], [2.05, 8.7, 31.87], [2.53, 4.69, 32.29], [8.05, 9.75, 32.33], [10.11, 2.02, 32.75], [1.25, 6.01, 32.85], [9.52, 8.39, 32.62], [5.88, 0.95, 32.91], [4.0, 3.33, 32.59], [5.54, 7.05, 32.7], [8.68, 5.96, 32.98], [3.21, 0.85, 32.96], [6.84, 8.29, 33.01], [1.33, 3.23, 33.0], [7.51, 4.43, 33.71], [2.92, 9.41, 33.68], [4.39, 1.97, 34.03], [8.76, 2.94, 33.71], [0.47, 0.81, 34.31], [4.16, 7.99, 33.7], [5.97, 5.87, 34.32], [9.91, 7.01, 34.04], [1.53, 8.0, 34.55], [6.13, 2.97, 34.55], [10.45, 9.31, 58.69], [9.87, 7.18, 57.94], [9.86, 7.18, 55.59], [8.34, 8.84, 54.81], [8.35, 8.82, 52.46], [10.52, 9.22, 51.68], [10.49, 9.24, 49.32], [9.91, 7.12, 48.54], [9.89, 7.14, 46.19], [8.37, 8.8, 45.4], [8.35, 8.82, 43.05], [10.52, 9.22, 42.27], [10.5, 9.24, 39.92], [9.96, 7.07, 39.24], [9.84, 7.09, 36.92], [8.45, 8.67, 35.8], [10.45, 9.32, 60.18], [5.88, 0.48, 58.69], [6.18, 8.44, 57.94], [6.17, 8.44, 55.59], [4.66, 10.1, 54.81], [4.66, 10.08, 52.46], [5.94, 0.39, 51.68], [5.92, 0.41, 49.32], [6.22, 8.38, 48.54], [6.2, 8.4, 46.19], [4.68, 10.06, 45.4], [4.66, 10.08, 43.05], [5.94, 0.39, 42.27], [5.97, 0.34, 39.9], [6.25, 8.33, 39.03], [6.27, 8.36, 36.64], [4.71, 10.05, 35.94], [5.87, 0.49, 60.18], [1.26, 5.53, 58.69], [0.67, 3.4, 57.94], [0.67, 3.4, 55.59], [9.28, 5.05, 54.81], [9.28, 5.04, 52.46], [1.32, 5.44, 51.68], [1.3, 5.46, 49.32], [0.71, 3.33, 48.54], [0.69, 3.36, 46.19], [9.3, 5.02, 45.4], [9.28, 5.04, 43.05], [1.32, 5.44, 42.27], [1.36, 5.4, 39.9], [0.74, 3.3, 39.04], [0.76, 3.3, 36.64], [9.33, 5.0, 35.95], [1.25, 5.54, 60.18], [7.7, 6.79, 58.69], [7.12, 4.66, 57.94], [7.11, 4.66, 55.59], [5.59, 6.31, 54.81], [5.59, 6.3, 52.46], [7.76, 6.7, 51.68], [7.74, 6.72, 49.32], [7.16, 4.6, 48.54], [7.13, 4.62, 46.19], [5.62, 6.28, 45.4], [5.59, 6.3, 43.05], [7.76, 6.7, 42.27], [7.76, 6.72, 39.93], [7.2, 4.57, 39.24], [7.23, 4.62, 36.93], [5.69, 6.17, 35.98], [7.69, 6.8, 60.18], [4.01, 8.05, 58.69], [3.43, 5.92, 57.94], [3.42, 5.92, 55.59], [1.9, 7.57, 54.81], [1.91, 7.56, 52.46], [4.07, 7.96, 51.68], [4.05, 7.98, 49.32], [3.47, 5.86, 48.54], [3.45, 5.88, 46.19], [1.93, 7.54, 45.4], [1.91, 7.56, 43.05], [4.07, 7.96, 42.27], [4.1, 7.93, 39.9], [3.5, 5.83, 39.03], [3.46, 5.78, 36.62], [1.89, 7.57, 36.15], [4.0, 8.06, 60.18], [8.63, 3.0, 58.69], [8.05, 0.87, 57.94], [8.04, 0.88, 55.59], [6.52, 2.53, 54.81], [6.53, 2.52, 52.46], [8.7, 2.91, 51.68], [8.68, 2.94, 49.32], [8.09, 0.81, 48.54], [8.07, 0.83, 46.19], [6.55, 2.49, 45.4], [6.53, 2.52, 43.05], [8.7, 2.91, 42.27], [8.72, 2.88, 39.9], [8.11, 0.78, 39.03], [8.08, 0.74, 36.61], [6.51, 2.53, 36.14], [8.63, 3.01, 60.18], [4.94, 4.26, 58.69], [4.36, 2.13, 57.94], [4.35, 2.14, 55.59], [2.84, 3.79, 54.81], [2.84, 3.78, 52.46], [5.01, 4.17, 51.68], [4.99, 4.2, 49.32], [4.4, 2.07, 48.54], [4.38, 2.1, 46.19], [2.86, 3.75, 45.4], [2.84, 3.78, 43.05], [5.01, 4.17, 42.27], [5.0, 4.19, 39.92], [4.45, 2.03, 39.24], [4.32, 2.05, 36.92], [2.93, 3.62, 35.8], [4.94, 4.27, 60.18], [2.19, 1.74, 58.69], [2.49, 9.7, 57.94], [2.48, 9.7, 55.59], [0.08, 1.27, 54.81], [0.09, 1.26, 52.46], [2.26, 1.65, 51.68], [2.23, 1.68, 49.32], [2.53, 9.64, 48.54], [2.51, 9.66, 46.19], [0.11, 1.23, 45.4], [0.09, 1.26, 43.05], [2.26, 1.65, 42.27], [2.25, 1.67, 39.93], [2.57, 9.61, 39.24], [2.61, 9.66, 36.93], [0.19, 1.12, 35.98], [2.19, 1.75, 60.18]], "largest_force_eV_per_A": 0.071}, "spins_of_the_dangling_bonds": ["NbO₂ takes up moments at its far face, away from the interface, once the joined cell has spin, so its bare slab was run from those too, and the joined cell's gain includes theirs", "NbO₂'s joining face magnetises too when it's bare, and its bare levels are those of that state", "spin lowers NbO₂'s bare slab by 0.02 J/m², over both of its faces", "from a start with opposed spins, and in our DFT code's spheres, the 8 atoms with dangling bonds on Si's joining face keep 0.23 µB, of both signs, when it's bare, and next to none in the joined cell", "spin on the dangling bonds of its joining face lowers Si's bare slab by 0.20 J/m², once it's relaxed again", "starting the dangling bonds with spin lowers the joined cell by 0.02 J/m²"], "notes_on_the_results": {"warnings": ["Alone, the slab of Si isn't fully reconstructed, and only its spins keep states out of the depths of its gap. Its bare levels, the dipole and the work may therefore be far from a real surface's, and so may the line-up where the crystals hardly bond.", "Alone, the slab of NbO₂ has states deep in its gap, as a face that isn't fully reconstructed does. Its bare levels, the dipole and the work may therefore be far from a real surface's, and so may the line-up where the crystals hardly bond.", "The joined cell has next to no gap in r²SCAN, so the offsets depend on how the states there are filled.", "The dangling bonds' spins were started only in the collinear ways that the method names, on structures that were found without them. r²SCAN often favours magnetism too much, and the real face may have none."]}, "run_times": ["structure search with the learned potential PET-MAD and D3 (376 atoms): 810 s on 16 vCPUs (AMD EPYC).", "r²SCAN+rVV10 potentials and edges of a bulk crystal in our DFT code, 2 runs (2 to 48 atoms): 5 to 22 s each on 16 vCPUs (AMD EPYC, Intel Xeon).", "HSE06 band edges of a bulk crystal in our DFT code (48 atoms): 22 s on 60 vCPUs (AMD EPYC).", "HSE06 band edges of a bulk crystal in our DFT code (2 atoms): 6 s on 16 vCPUs (Intel Xeon).", "r²SCAN+rVV10 relaxation of a slab in our DFT code, 5 runs (136 to 376 atoms): 64 to 4,535 s each on 16 vCPUs (AMD EPYC, Intel Xeon).", "r²SCAN+rVV10 single point of a slab in our DFT code, 3 runs (136 to 376 atoms): 47 to 391 s each on 16 vCPUs (AMD EPYC, Intel Xeon).", "r²SCAN+rVV10 single point of a slab, from further starts of its spins, in our DFT code, 3 runs (136 atoms): 50 to 109 s each on 16 vCPUs (AMD EPYC, Intel Xeon).", "r²SCAN+rVV10 relaxation of a slab, from further starts of its spins, in our DFT code (136 atoms): 206 s on 16 vCPUs (AMD EPYC).", "r²SCAN+rVV10 single point of a slab, from further starts of its spins, in our DFT code, 2 runs (240 to 376 atoms): 616 to 1,068 s each on 60 vCPUs (AMD EPYC, Intel Xeon).", "HSE06 band edges of NbO₂, at listed points and over the zone, in our DFT code (48 atoms): 81 s on 16 vCPUs (AMD EPYC).", "HSE06 band edges of Si, at listed points and over the zone, in our DFT code (2 atoms): 7 s on 16 vCPUs (AMD EPYC)."]}